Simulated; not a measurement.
{"series": "Core-level shifts of the host's atoms around a guest on a site of O next to a vacancy of Hf in hafnon, HfSiO₄", "what_changes": "the guest and the charge, and with them at times the shape or the kind of site", "about": "These values are gathered from the members' own records, and the series may have further members that aren't given here. A pair of members is compared in the methods that have both. The methods disagree on it if two put it in opposite orders, each by more than any stated margin, and it's otherwise too close to tell if one is within that margin. Signs are counted likewise. A percentage is null where the mean size is within the margin. Agreement between methods doesn't show that they're right.", "quantities": [{"quantity": "the O 1s shift of any O that is bonded to H, or else of the defect's own O, or else of the one whose bonds it changes most, or if our count of bonds finds none, of the one within 5.5 Å that has the largest initial-state shift, against its own site in the perfect crystal (or, if it's on none, the mean of the sites), in eV", "methods_and_checks": ["Each is a ΔSCF shift in VASP, with a whole core hole, on r²SCAN's structure in a cell of 180 sites, and is positive for a higher binding energy. A small v is a vacancy. This method missed its lab check: r²SCAN's shifts of hosts' atoms were a mean 56% off those measured for the same bonds at surfaces, at interfaces and in films, mostly too large at charged defects and too small at neutral ones, and its shifts of guests were 89% off. That of Si–H in silicon had the wrong sign, and no metal's line was checked."], "members": [{"member": "F_O–v_Hf(-1)", "note": "The O is on or near a site of its own, 1.9 Å from the nearest part of the defect, and has 1 O at 1.49 Å and 1 Si at 1.70 Å. Another O's initial-state shift in r²SCAN is the other way, -1.75 eV against this one's +1.82. With the hole the lowest empty level lies only 0.12 eV in r²SCAN and 0.09 eV in PBEsol above the highest filled one, at this k-point. So some charge may have fallen towards that hole, or another final state may lie close by, and this shift is less sure.", "r²SCAN": 1.57, "HSE06": 1.87, "PBEsol": 1.39}, {"member": "F_O–v_Hf(-3)", "note": "The O is on or near a site of its own, 2.2 Å from the nearest part of the defect, and has 1 Si at 1.58 Å and 1 Hf at 2.05 Å.", "r²SCAN": -2.19, "HSE06": -2.22, "PBEsol": -2.11}], "agreement": {"margin": 0.1, "all methods": {"on_each_member's_sign": {"agree": 2, "disagree": 0}, "on_each_pair's_order": {"agree": 1, "disagree": 0}}, "HSE06 against r²SCAN": {"on_each_member's_sign": {"agree": 2, "disagree": 0}, "on_each_pair's_order": {"agree": 1, "disagree": 0}, "mean_difference": 0.135, "mean_absolute_difference_as_percent_of_the_mean_size": 8.8, "mean_absolute_difference_in_changes_between_members_as_percent_of_their_mean_size": 8.8}, "PBEsol against r²SCAN": {"on_each_member's_sign": {"agree": 2, "disagree": 0}, "on_each_pair's_order": {"agree": 1, "disagree": 0}, "mean_difference": -0.05, "mean_absolute_difference_as_percent_of_the_mean_size": 6.9, "mean_absolute_difference_in_changes_between_members_as_percent_of_their_mean_size": 6.9}}}, {"quantity": "the Hf 4f shift of the defect's own Hf, or else of the one whose bonds it changes most, or if our count of bonds finds none, of the one within 5.5 Å that has the largest initial-state shift, against its own site in the perfect crystal (or, if it's on none, the mean of the sites), in eV", "methods_and_checks": ["Each is a ΔSCF shift in VASP, with a whole core hole, on r²SCAN's structure in a cell of 180 sites, and is positive for a higher binding energy. A small v is a vacancy. This method missed its lab check: r²SCAN's shifts of hosts' atoms were a mean 56% off those measured for the same bonds at surfaces, at interfaces and in films, mostly too large at charged defects and too small at neutral ones, and its shifts of guests were 89% off. That of Si–H in silicon had the wrong sign, and no metal's line was checked. In our tests on a few gas molecules, this PAW file for Hf, with its frozen core, made Hf 4f shifts from the HfO₂ molecule's line about 0.3 eV (19%) larger than all-electron ΔSCF's in PySCF."], "members": [{"member": "F_O–v_Hf(-1)", "note": "The Hf is on or near a site of its own, 2.4 Å from the nearest part of the defect, and has 7 O at 1.97 to 2.28 Å and 1 F at 2.43 Å.", "r²SCAN": -0.32, "HSE06": -0.32, "PBEsol": -0.32}, {"member": "F_O–v_Hf(-3)", "note": "The Hf is on or near a site of its own, 2.4 Å from the nearest part of the defect, and has 7 O at 1.96 to 2.33 Å and 1 F at 2.40 Å.", "r²SCAN": -0.72, "HSE06": -0.71, "PBEsol": -0.7}], "agreement": {"margin": 0.1, "all methods": {"on_each_member's_sign": {"agree": 2, "disagree": 0}, "on_each_pair's_order": {"agree": 1, "disagree": 0}}, "HSE06 against r²SCAN": {"on_each_member's_sign": {"agree": 2, "disagree": 0}, "on_each_pair's_order": {"agree": 1, "disagree": 0}, "mean_difference": 0.005, "mean_absolute_difference_as_percent_of_the_mean_size": 1.0, "mean_absolute_difference_in_changes_between_members_as_percent_of_their_mean_size": 2.5}, "PBEsol against r²SCAN": {"on_each_member's_sign": {"agree": 2, "disagree": 0}, "on_each_pair's_order": {"agree": 1, "disagree": 0}, "mean_difference": 0.01, "mean_absolute_difference_as_percent_of_the_mean_size": 1.9, "mean_absolute_difference_in_changes_between_members_as_percent_of_their_mean_size": 5.0}}}]}